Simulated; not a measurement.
{"series": "Wet etching by water, helped by H₃PO₄, with 3 further water molecules: Si–OSiH₃, with OSiH₃ or H on the centre", "what_changes": "the number of H groups on the centre", "about": "These values are gathered from the members' own records, and the series may have further members that aren't given here. A pair of members is compared in the methods that have both. The methods disagree on it if two put it in opposite orders, each by more than any stated margin, and it's otherwise too close to tell if one is within that margin. Signs are counted likewise. A percentage is null where the mean size is within the margin. Agreement between methods doesn't show that they're right.", "quantities": [{"quantity": "the free-energy barrier at 25 °C, in kJ/mol, as the largest rise from the separate reactants, their complex or an intermediate", "methods_and_checks": ["Each cluster is a free molecule, whose name gives the bond that breaks after a dash, or as atoms 1 and 2 of its SMILES, and one step's rate isn't a film's etch rate. The functionals' values are def2-TZVPD single points by PySCF 2.15.1, in SMD water unless another continuum is named, on B3LYP-D4's structures, which a learned potential proposed, and with B3LYP-D4's vibrations. Any CCSD(T) is Psi4 1.11's DLPNO, with MP2's correction to the basis limit and ωB97M-V's solvation. The separate reactants are the cluster alone, and the etchant with its waters, each at 1 mol/L but for water, which is pure. Every method's barrier is along the path whose top is the lowest found by ωB97M-V, though it may start from a minimum beside that path, and every method's highest free energy is on that same path, which needn't be the lowest by the other methods. These calculations missed their check against measurements. ωB97M-V's barriers are 13 kJ/mol (17%) off on average for molecules in water, and order 49 of 53 clearly different pairs rightly, but its differences are about as far off as the measured ones are large. Against films' etch rates it's 27 kJ/mol (30%) off for Si, Ge and their compounds, and 44 (54%) too low for metals' oxides. It orders only 24 of 35 clear pairs of films rightly, and wrongly makes nitride faster than silica in dilute HF, and Ge slower than Si in H₂O₂.", "Water's own path also runs in such a bath, so a barrier above water's doesn't mean that this etchant slows the step."], "members": [{"member": "Si(OSiH₃)₃–OSiH₃", "note": "Direct.", "ωB97M-V": 99.3, "PBE0-D3(BJ)": 90.5, "r²SCAN-D4": 83.0, "LC-ωPBE-D3(BJ)": 87.7, "ωB97M-V in C-PCM": 106.5}, {"member": "SiH(OSiH₃)₂–OSiH₃", "note": "Associative.", "ωB97M-V": 81.1, "PBE0-D3(BJ)": 74.4, "r²SCAN-D4": 69.3, "LC-ωPBE-D3(BJ)": 74.3, "ωB97M-V in C-PCM": 80.2}, {"member": "SiH₂(OSiH₃)–OSiH₃", "note": "Associative.", "ωB97M-V": 81.5, "PBE0-D3(BJ)": 70.7, "r²SCAN-D4": 66.4, "LC-ωPBE-D3(BJ)": 71.9, "ωB97M-V in C-PCM": 87.2}, {"member": "SiH₃–OSiH₃", "note": "Direct.", "ωB97M-V": 76.9, "PBE0-D3(BJ)": 70.1, "r²SCAN-D4": 69.9, "LC-ωPBE-D3(BJ)": 71.3, "ωB97M-V in C-PCM": 85.0}], "agreement": {"margin": 4.0, "all methods": {"on_each_member's_sign": {"agree": 4, "disagree": 0}, "on_each_pair's_order": {"agree": 3, "disagree": 1, "too_close_to_tell": 2}}, "PBE0-D3(BJ) against ωB97M-V": {"on_each_member's_sign": {"agree": 4, "disagree": 0}, "on_each_pair's_order": {"agree": 4, "disagree": 0, "too_close_to_tell": 2}, "mean_difference": -8.27, "mean_absolute_difference_as_percent_of_the_mean_size": 9.8, "mean_absolute_difference_in_changes_between_members_as_percent_of_their_mean_size": 21.2}, "r²SCAN-D4 against ωB97M-V": {"on_each_member's_sign": {"agree": 4, "disagree": 0}, "on_each_pair's_order": {"agree": 3, "disagree": 0, "too_close_to_tell": 3}, "mean_difference": -12.5, "mean_absolute_difference_as_percent_of_the_mean_size": 14.8, "mean_absolute_difference_in_changes_between_members_as_percent_of_their_mean_size": 46.2}, "LC-ωPBE-D3(BJ) against ωB97M-V": {"on_each_member's_sign": {"agree": 4, "disagree": 0}, "on_each_pair's_order": {"agree": 3, "disagree": 0, "too_close_to_tell": 3}, "mean_difference": -8.4, "mean_absolute_difference_as_percent_of_the_mean_size": 9.9, "mean_absolute_difference_in_changes_between_members_as_percent_of_their_mean_size": 30.8}, "ωB97M-V in C-PCM against ωB97M-V": {"on_each_member's_sign": {"agree": 4, "disagree": 0}, "on_each_pair's_order": {"agree": 3, "disagree": 1, "too_close_to_tell": 2}, "mean_difference": 5.03, "mean_absolute_difference_as_percent_of_the_mean_size": 6.5, "mean_absolute_difference_in_changes_between_members_as_percent_of_their_mean_size": 42.2}}}, {"quantity": "the path's highest free energy above the separate reactants at 25 °C, in kJ/mol", "methods_and_checks": ["Each cluster is a free molecule, whose name gives the bond that breaks after a dash, or as atoms 1 and 2 of its SMILES, and one step's rate isn't a film's etch rate. The functionals' values are def2-TZVPD single points by PySCF 2.15.1, in SMD water unless another continuum is named, on B3LYP-D4's structures, which a learned potential proposed, and with B3LYP-D4's vibrations. Any CCSD(T) is Psi4 1.11's DLPNO, with MP2's correction to the basis limit and ωB97M-V's solvation. The separate reactants are the cluster alone, and the etchant with its waters, each at 1 mol/L but for water, which is pure. Every method's barrier is along the path whose top is the lowest found by ωB97M-V, though it may start from a minimum beside that path, and every method's highest free energy is on that same path, which needn't be the lowest by the other methods. These calculations missed their check against measurements. ωB97M-V's barriers are 13 kJ/mol (17%) off on average for molecules in water, and order 49 of 53 clearly different pairs rightly, but its differences are about as far off as the measured ones are large. Against films' etch rates it's 27 kJ/mol (30%) off for Si, Ge and their compounds, and 44 (54%) too low for metals' oxides. It orders only 24 of 35 clear pairs of films rightly, and wrongly makes nitride faster than silica in dilute HF, and Ge slower than Si in H₂O₂.", "Water's own path also runs in such a bath, so a barrier above water's doesn't mean that this etchant slows the step."], "members": [{"member": "Si(OSiH₃)₃–OSiH₃", "ωB97M-V": 99.3, "PBE0-D3(BJ)": 90.5, "r²SCAN-D4": 83.0, "LC-ωPBE-D3(BJ)": 87.7, "ωB97M-V in C-PCM": 106.5}, {"member": "SiH(OSiH₃)₂–OSiH₃", "ωB97M-V": 81.1, "PBE0-D3(BJ)": 74.4, "r²SCAN-D4": 69.3, "LC-ωPBE-D3(BJ)": 74.3, "ωB97M-V in C-PCM": 80.2}, {"member": "SiH₂(OSiH₃)–OSiH₃", "ωB97M-V": 81.5, "PBE0-D3(BJ)": 70.7, "r²SCAN-D4": 66.4, "LC-ωPBE-D3(BJ)": 71.9, "ωB97M-V in C-PCM": 87.2}, {"member": "SiH₃–OSiH₃", "ωB97M-V": 76.9, "PBE0-D3(BJ)": 70.1, "r²SCAN-D4": 69.9, "LC-ωPBE-D3(BJ)": 71.3, "ωB97M-V in C-PCM": 85.0}], "agreement": {"margin": 4.0, "all methods": {"on_each_member's_sign": {"agree": 4, "disagree": 0}, "on_each_pair's_order": {"agree": 3, "disagree": 1, "too_close_to_tell": 2}}, "PBE0-D3(BJ) against ωB97M-V": {"on_each_member's_sign": {"agree": 4, "disagree": 0}, "on_each_pair's_order": {"agree": 4, "disagree": 0, "too_close_to_tell": 2}, "mean_difference": -8.27, "mean_absolute_difference_as_percent_of_the_mean_size": 9.8, "mean_absolute_difference_in_changes_between_members_as_percent_of_their_mean_size": 21.2}, "r²SCAN-D4 against ωB97M-V": {"on_each_member's_sign": {"agree": 4, "disagree": 0}, "on_each_pair's_order": {"agree": 3, "disagree": 0, "too_close_to_tell": 3}, "mean_difference": -12.5, "mean_absolute_difference_as_percent_of_the_mean_size": 14.8, "mean_absolute_difference_in_changes_between_members_as_percent_of_their_mean_size": 46.2}, "LC-ωPBE-D3(BJ) against ωB97M-V": {"on_each_member's_sign": {"agree": 4, "disagree": 0}, "on_each_pair's_order": {"agree": 3, "disagree": 0, "too_close_to_tell": 3}, "mean_difference": -8.4, "mean_absolute_difference_as_percent_of_the_mean_size": 9.9, "mean_absolute_difference_in_changes_between_members_as_percent_of_their_mean_size": 30.8}, "ωB97M-V in C-PCM against ωB97M-V": {"on_each_member's_sign": {"agree": 4, "disagree": 0}, "on_each_pair's_order": {"agree": 3, "disagree": 1, "too_close_to_tell": 2}, "mean_difference": 5.03, "mean_absolute_difference_as_percent_of_the_mean_size": 6.5, "mean_absolute_difference_in_changes_between_members_as_percent_of_their_mean_size": 42.2}}}]}